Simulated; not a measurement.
{"film": "amorphous In–Ga–Zn oxide (In:Ga:Zn = 4:1:1)", "defect": "one F in place of an O", "series": "F atoms in place of O in amorphous In–Ga–Zn oxide (In:Ga:Zn = 4:1:1), from site to site", "method": "Plane-wave PAW DFT in our DFT code, at the one k-point (¼, ¼, ¼) and at the film's own fixed lattice. r²SCAN found the structures, with the middle of a smooth cutoff at 330 eV in the searches and then at 540 eV. HSE06, DD-PBE0 and HISS are single points at those structures, at 510 eV. DD-PBE0 has 1/ε∞ = 0.257 of exact exchange, by the film's calculated ε∞, and HISS is a double range-separated hybrid. An even number of electrons was relaxed without spin, and then tested for a lower magnetic state in r²SCAN, but not in the hybrids. \"HSE06, relaxed\" is no single point, but has each structure converged again in HSE06. At each charge DFT relaxed starting structures about the site. Where a first round of those gave a form of the wanted sort, with an even number of electrons, a learned potential proposed more. The lowest form of that sort was taken, which needn't be the lowest in the cell. Where hops were searched, it then settled, step by step, into any lower minimum that it reaches with its charge kept, either over less than 0.2 eV or, if that minimum is no hop away, by a way no higher than its lowest hop. The film wasn't annealed about it. At +1 it's the ion F⁻ at the chosen O's site, or within 2.5 Å of it. At −1, r²SCAN searched for a form that traps two further electrons on metals, of which one lies within 4.2 Å of that site or of the ion. Where there is none, or the level (+1/−1) lies over the conduction edge, it's a shallow donor as far as this search shows, and any such trap is at most metastable. Its starts had the ion at or beside its site, so that form and level are for an ion that has had no time to diffuse away. Parting into a neutral vacancy and a distant ion is often lower, and is estimated apart, where both were calculated. That adds the vacancy's formation energy to that of the added ion that is its cell's lowest in r²SCAN, with no interaction or barrier. Charge 0 wasn't searched, since all three traps of one electron that we tested gave it to the band in a larger cell. A hop moves the defect by over 1.5 Å, or changes which anions are bonded to each other. It keeps its charge all the way, and in r²SCAN has a barrier back of at least 0.15 eV. Ways on which the charge leaves for a band weren't aimed at, and don't count. A move of under 2.5 Å counts only if the ion both loses a metal and gains one. Changing places with an O was hardly searched. A hop may only cross the void that it's in, and leaving that can take several times as much, so the lowest doesn't show how mobile it is. Its hops were aimed at places between the film's atoms. Most leave its own site vacant, though an O may move in. Those by way of a second vacancy, which may be far lower, weren't searched. A hop's barrier is r²SCAN's highest saddle over the start, with no zero-point energy or correction for images. Where it has several, those within 0.1 eV of that one were tested too, and some lower ones, as where its prefactor is large. Its rate adds the waiting time over any of them that lengthens the wait by a quarter or more in some method. An untested one may still be the slowest. A rate is along that one way, and counts no time in any minimum but the start. A hop's end may fall further. A single hop may be undone, so these aren't the activation energies of diffusion. Climbing-image nudged elastic bands (NEBs) ran towards the likeliest neighbouring minima. A saddle was sought at each hump, and any that converged was relaxed down both sides, until saddles, or NEBs with no hump, joined the two ends, or a few rounds had run. The lowest hops found are given, with each sort of end in turn. Rates are from harmonic transition-state theory with quantum modes and no thermal expansion, times Skodje and Truhlar's tunnelling factor for a parabolic barrier. A prefactor is one saddle's rate divided by exp(−barrier/kT), so it includes the zero-point energy, which the barrier leaves out. Every method's rate has r²SCAN's prefactor, in which any other mode within 15 cm⁻¹ of zero counts as 15. The modes are the whole cell's, at the lower cutoff. Structures and charges are r²SCAN's. A way that was still unjoined after a few rounds of NEBs was dropped, unless those put it under every joined hop, in which case more were run. In, Ga and Zn count as bonded to O, F or N within 2.65, 2.35 and 2.5 Å, and to Cl within 0.35 more. Two anions are bonded within 2.1 Å, or 2.3 with Cl. A metal's count of O leaves out an added O₂. Its bond to O is broken or made if it passes that length by 0.15 Å on both sides.", "film's_making": "The film is modelled by 7 cubic, periodic and stoichiometric cells of 174 atoms, with no surface and no hydrogen of their own. A learned potential cooled each from a melt, at 10 K/ps from 1,900 to 700 K, at no pressure. 1 more of this film's cells was dropped for beginning to crystallise. r²SCAN relaxed the cells to zero pressure, though a cube keeps a shear stress of about 1 GPa, and aged them: it put a vacancy (neutral, and +2) or a proton at each O, or a hydride beside each metal atom, relaxed, undid that and relaxed again, and kept any form that was over 0.04 eV lower with no O–O or metal–metal bond. A wider search can still find lower ones. A sputtered or ALD film isn't made so, and its structure may differ.", "known_errors": "At 14 sites of seven such defects in two compositions, r²SCAN's search was repeated with about twice the starts and paths. Two, of F and Cl in an O's place, found lower starts and hadn't ended. Of the others' 14 lowest barriers, eight stayed within 0.05 eV, and six fell, by 3 to 23%, so a lower hop is often missed. Converged again in cells four times as large, in r²SCAN at the lower cutoff, 13 barriers moved by 0.06 eV (root mean square; 4% of their mean), and one of them by about 20%. Another, which moves 26 atoms, didn't converge there. At the same structures, 94 r²SCAN barriers, none of them O₂'s, differed in VASP by 0.05 eV (root mean square; 4% of their mean), and the oxide ion's by 9%. Against the RPA at the same structures, 131 barriers of F, Cl, N₂ and the oxide ion differed by 8% in r²SCAN, 4% in HSE06, 5% in DD-PBE0 and 14% in HISS (root mean squares, over their mean of 1.3 eV). These defects' prefactors weren't tested, and nor was the harmonic approximation.", "lab_check": "We know of no measured barrier or rate that is surely this defect's, so these values are unchecked.", "cell": {"atoms": "In48 Ga12 Zn12 O102", "side_Å": 13.17, "film's_density_g/cm³": 6.37}, "site": "cell 6, site 170 (In3), an O that was chosen at random, apart from its cell's others", "charges": [{"charge": "+1", "start": {"it_is": "a fluoride ion", "its_anions": [{"atom": "F", "its_metals_(and_how_many_O_each_has)": "In at 2.21 Å (4 O), In at 2.22 Å (5 O), In at 2.63 Å (5 O)", "Bader_charge_e": -0.8}]}, "search": "36 relaxations at neighbouring places, 36 NEBs and 32 saddles, some of which may be the same", "hops": [{"hop": "F moves to another place", "its_move_Å": 3.93, "its_metals": {"kept": "In", "lost": "In2", "gained": "Zn"}, "from_its_site_at_the_start_and_the_end_Å": [0.9, 4.1], "an_O_ends_within_1_Å_of_where_it_was": false, "saddles_on_the_way": 2, "film's_change": {"furthest_move": "F by 3.93 Å", "move_over_0.5_Å": "1 F, 5 O, 2 Ga and 1 In", "bonds_broken": "1 In–O and 2 Ga–O", "bonds_made": "2 In–O and 4 Ga–O"}, "saddle": {"its_unstable_mode_moves_most": "F", "its_anions": [{"atom": "F", "its_metals_(and_how_many_O_each_has)": "Zn at 1.90 Å (4 O), In at 2.15 Å (5 O)", "Bader_charge_e": -0.79}], "atoms_within_3.5_Å_of_the_moving_F_xyz": "F 0.00 0.00 0.00; Zn 1.68 0.26 0.85; In 0.21 -1.73 -1.27; Ga -1.36 1.63 1.01; O -2.39 0.64 -0.18; O 2.08 -1.49 -0.19; O 0.14 1.37 2.19; O -0.46 -0.24 -2.71; O -1.61 -2.40 -0.63; O -0.89 2.91 -0.28; O 2.08 2.28 0.37; In -1.66 1.88 -1.93; In -2.92 -1.29 0.56; O -2.29 -0.40 2.46; Ga 0.96 0.83 -3.26", "imaginary_wavenumber_cm⁻¹": 68}, "end": {"it_is": "a fluoride ion", "its_anions": [{"atom": "F", "its_metals_(and_how_many_O_each_has)": "Zn at 2.03 Å (4 O), In at 2.14 Å (5 O)", "Bader_charge_e": -0.8}]}, "end_over_the_start_eV": {"r²SCAN": 1.52, "HSE06": 1.54, "DD-PBE0": 1.55, "HISS": 1.66, "HSE06, relaxed": 1.44}, "barrier_eV": {"r²SCAN": 1.77, "HSE06": 1.69, "DD-PBE0": 1.69, "HISS": 1.74, "HSE06, relaxed": 1.63}, "barrier's_range_across_methods": {"eV": 0.14, "percent_of_their_mean": 8}, "zero-point_change_eV": 0.01, "rates": {"100 °C": {"prefactor_THz": 39.0, "log10_of_the_rate_per_second": {"r²SCAN": -10.3, "HSE06": -9.2, "DD-PBE0": -9.2, "HISS": -9.9, "HSE06, relaxed": -8.5}, "range_in_decades": 1.8}, "250 °C": {"prefactor_THz": 44.0, "log10_of_the_rate_per_second": {"r²SCAN": -3.4, "HSE06": -2.6, "DD-PBE0": -2.6, "HISS": -3.1, "HSE06, relaxed": -2.1}, "range_in_decades": 1.3}, "400 °C": {"prefactor_THz": 46.0, "log10_of_the_rate_per_second": {"r²SCAN": 0.4, "HSE06": 1.0, "DD-PBE0": 1.0, "HISS": 0.7, "HSE06, relaxed": 1.4}, "range_in_decades": 1.0}}}], "barriers_of_the_other_hops_that_were_found,_in_r²SCAN_at_the_lower_cutoff_eV": [1.88, 2.2, 2.26, 2.71, 2.76, 3.26]}], "note_on_the_runs": "A run of rough relaxations has up to four, with the time of all and the steps of the longest.", "run_times": ["rough r²SCAN relaxations of a search, in our DFT code, 10 runs (174 atoms): 301 to 2,144 s each on 4 vCPUs (AMD EPYC, Intel Xeon).", "rough r²SCAN bands, with their saddles and descents, in our DFT code, 36 runs (174 atoms): 142 to 14,205 s each on 4 vCPUs (AMD EPYC, Intel Xeon).", "r²SCAN saddle search and single point, in our DFT code (174 atoms): 282 s on 8 vCPUs (AMD EPYC).", "single points in HSE06, DD-PBE0, HISS, with the search for lower states, in our DFT code, 2 runs (174 atoms): 43 to 49 s each on one H100.", "HSE06 saddle search and single point, in our DFT code (174 atoms): 46 s on one H100.", "r²SCAN relaxation and single point, in our DFT code (174 atoms): 235 s on 8 vCPUs (AMD EPYC).", "HSE06 relaxation and single point, in our DFT code (174 atoms): 36 s on one H100.", "the whole cell's rough r²SCAN force constants, by finite differences, in our DFT code, 2 runs (174 atoms): 237 to 264 s each on one H100."]}